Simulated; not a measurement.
{"material": "Pm-3m ScAl₃(100) on P4mm BaTiO₃(100)", "family": "metals on semiconductors and insulators", "design": {"substrate": "BaTiO3", "film": "ScAl3", "fit": 1}, "method": "One abrupt interface between two stoichiometric slabs in vacuum, at 0 K, with the film strained to the substrate. Indices are on the axes of each space group's standard setting. Each crystal was relaxed beforehand in r²SCAN+rVV10 in VASP. The learned potential PET-MAD ranked its faces and endings, and with D3 chose the arrangement, and but for magnetic metals and some other magnets set the film's thinning and inner displacements and each slab's far face, which DFT holds as they are. r²SCAN+rVV10 in our DFT code (PAW, 480 eV, dipole correction) relaxed up to 6 Å on each side of the interface, and the same atoms of each slab alone, for up to three pairs of endings. The values are those of the pair with the highest work of separation less the cost of its two cuts, which is the potential's less what the bare slabs gain in DFT. Band edges are those of the unstrained bulk crystals in HSE06, plus any spin–orbit shift from r²SCAN in VASP, lined up by the atoms' potentials in each slab's middle, and followed to the interface along any field there.", "check_against_measurements": {"summary": "The barriers were compared with published measurements on 249 pairs, whatever face was measured and with a pair's two barriers related by its measured gap, and were 0.45 eV off for electrons and 0.53 for holes (root mean square), with the largest misses on wide gaps. Their differences between two substrates under one metal beat predicting none, though for electrons only narrowly without the gaps of over 5 eV, but those between two metals on one substrate didn't: they were 0.44 eV off against 0.38, though 70% of those measured at 0.2 eV or more had the right sign. The works were compared with those of 62 pairs, mostly from liquid drops on ceramics or glass and then raised by 28% (the median by which the solid metals' calculated surface energies exceed their liquids' measured surface tensions), and were 0.76 J/m² too high on average, most of all on nitrides, SiC and diamond, and their differences were worse than predicting none (1.04 against 0.54 J/m²). The dipole is unchecked. Where two metals' barriers were calculated to differ by 0.65 eV or more, the measured difference was typically a third of that, so a ranking of metals is the calculation's, and may not hold in real contacts. The 25 electron barriers that were calculated at 0.6 eV or less, with 1.5 eV or more for holes, were 0.5 eV too low on average. About a fifth of the library was added after this comparison: most of its magnets, ordered alloys and semimetals, every crystal of over 24 atoms, and those with Pr, Nd or a noble gas. Eleven electron barriers with those metals, seven of them Cr's, were then 0.77 eV off, or 0.43 without Cr on BN, which was 2.2 eV too low. Three more were stopped unfinished.", "properties": {"electron barrier": {"bar": "missed, with an error in a change of substrate of 0.63 eV, against a bar of 0.40 and 1.31 for predicting no change", "least_change_taken_as_resolved": "0.65 eV"}, "hole barrier": {"bar": "missed, with an error in a change of substrate of 0.80 eV, against a bar of 0.40 and 1.71 for predicting no change", "least_change_taken_as_resolved": "0.8 eV"}}, "failed": {"a barrier's change between two metals on one substrate": "an error of 0.44 eV, against a bar of 0.40 and 0.38 for predicting no change", "work of separation": "an error in a change of 1.04 J/m², against a bar of 0.45 and 0.54 for predicting no change"}}, "known_limit": "Against measurements of liquid metals on crystals with a gap, this method's works of separation did worse than predicting no change. They are those of ideal, clean faces, and can be many times the measured ones, above all on diamond, SiC and nitrides.", "warnings": ["Nothing tests how far the two crystals would react in time, or whether this interface could be grown. Other faces, endings or oxygen contents can give very different values."], "caution": "Some of these results are doubtful; see the notes after them.", "substrate": {"formula": "BaTiO3", "space_group": "P4mm", "lattice_lengths_A": [3.976, 3.976, 4.038], "face": "(100)", "cells_in_the_ending": 1, "outer_planes_before_relaxing": "TiO₂, BaO at 2.0 Å", "on_the_relaxed_bare_face": "each element's outermost atom lies at a depth of 0.0 Å for O, 0.1 Å for Ti and 1.9 Å for Ba", "hse06_gap_eV": 3.28, "r2scan_rvv10_gap_without_spin_orbit_coupling_eV": 2.21, "spin_orbit_coupling_included": true, "bare_ionisation_energy_eV": 7.45, "bare_electron_affinity_eV": 4.16}, "film": {"formula": "ScAl3", "space_group": "Pm-3m", "lattice_lengths_A": [4.079, 4.079, 4.079], "face": "(100)", "cells_in_the_ending": 1, "outer_planes_before_relaxing": "ScAl, Al₂ at 2.0 Å", "on_the_relaxed_bare_face": "each element's outermost atom lies at a depth of 0.0 Å for Sc and 0.1 Å for Al", "note": "The lattice lengths are the unstrained crystal's, and the bare levels the strained film's.", "bare_work_function_eV": 3.64}, "fit": "1 cell of ScAl₃(100) on 1 of BaTiO₃(100), with [001] along [010], in 16.1 Å² and 37 atoms; the film is strained by −1.0% and −2.5% in the plane and +1.3% along its normal", "values": {"electron_barrier_eV": 0.17, "hole_barrier_eV": 3.11, "work_of_separation_J_per_m2": 2.37, "shortest_distance_across_A": 2.36, "interface_dipole_eV": -0.7}, "standard_errors": {"electron_barrier_eV": 0.2, "hole_barrier_eV": 0.2, "interface_dipole_eV": 0.2}, "definitions": {"electron_barrier_eV": "The substrate's conduction edge less the Fermi level.", "hole_barrier_eV": "The Fermi level less the substrate's valence edge.", "work_of_separation_J_per_m2": "The energy to part the interface into two relaxed slabs, with the film still strained.", "shortest_distance_across_A": "The shortest distance between an atom of the substrate and one of the film.", "interface_dipole_eV": "How far joining raises the film's levels against the substrate's, from where a common vacuum level puts them.", "standard_errors": "Rough allowances for tied endings, a field in a slab, charge in r²SCAN's bands or a semimetal's gap on the k-mesh. They aren't statistical, and leave out the method's own error."}, "search": ["the learned potential PET-MAD, with D3's dispersion, relaxed 32 placings of 4 pairs of endings, and has a work of separation of 2.29 J/m² for this one", "BaTiO₃ ends, before relaxing and in one cell of its face, in TiO₂, BaO at 2.0 Å", "ScAl₃ ends, before relaxing and in one cell of its face, in ScAl, Al₂ at 2.0 Å"], "other_endings": ["in the same DFT with ScAl₃ ending in Al₂, ScAl at 2.0 Å, which ranks 0.10 J/m² behind: electron barrier 0.18 eV, hole barrier 3.10 eV, dipole −0.01 eV and work of separation 2.31 J/m², with a bare work function of 4.33 eV for ScAl₃ and Al–O nearest across (its joined cell's furthest atom, of Al, moved 0.15 Å; less sure, for charge in r²SCAN's own bands)", "in the same DFT with BaTiO₃ ending in BaO, TiO₂ at 2.0 Å, which ranks 0.96 J/m² behind: electron barrier 0.14 eV, hole barrier 3.14 eV, dipole +2.95 eV and work of separation 1.40 J/m², with a bare ionisation energy of 3.83 eV for BaTiO₃ and Sc–O nearest across (its joined cell's furthest atom, of Sc, moved 0.55 Å; less sure, for charge in r²SCAN's own bands)"], "bonding": "shortest distance across 2.36 Å (Sc–O, the film's atom first); contacts within 1.17 times their covalent radii and 0.7 Å of both atoms' shortest: Sc–O 24.9 per nm² at 2.36–2.38 Å, Al–Ti 6.2 per nm² at 2.76 Å", "structure": {"cell_A": [[3.976, 0.0, 0.0], [0.0, 4.038, 0.0], [0.0, 0.0, 44.8]], "symbols": "Ba O Ti O O Ba O Ti O O Ba O Ti O O Ba O Ti O O Ba O Ti O O Al Al Sc Al Al Al Sc Al Al Al Sc Al", "substrate_atoms": 25, "positions_from_the_learned_potential_A": [[0.01, 0.02, 7.11], [1.98, 1.97, 7.07], [2.0, 2.07, 8.96], [1.99, 3.97, 8.97], [3.97, 1.98, 8.98], [0.0, 0.01, 11.02], [1.99, 1.97, 11.01], [1.99, 2.09, 12.98], [1.99, 3.95, 12.98], [0.0, 1.97, 12.98], [0.0, 0.01, 14.97], [1.99, 1.97, 14.97], [1.99, 2.09, 16.95], [1.99, 3.95, 16.95], [0.0, 1.97, 16.95], [0.0, 0.01, 18.94], [1.99, 1.97, 18.94], [1.96, 2.06, 20.89], [2.0, 3.97, 20.94], [0.02, 1.98, 20.95], [3.97, 4.03, 22.85], [2.0, 1.99, 22.95], [1.99, 1.99, 24.92], [2.0, 4.02, 25.04], [0.01, 2.0, 25.05], [1.99, 4.01, 37.73], [0.0, 1.99, 37.73], [0.0, 4.01, 35.59], [1.99, 1.99, 35.66], [2.0, 4.01, 33.55], [0.0, 1.99, 33.55], [0.01, 4.01, 31.51], [1.99, 1.99, 31.46], [1.99, 4.01, 29.31], [0.0, 1.99, 29.33], [3.97, 4.0, 26.42], [1.99, 1.99, 27.63]], "relaxed_positions_A": [[0.01, 0.02, 7.11], [1.98, 1.97, 7.07], [2.0, 2.07, 8.96], [1.99, 3.97, 8.97], [3.97, 1.98, 8.98], [0.0, 0.01, 11.02], [1.99, 1.97, 11.01], [1.99, 2.09, 12.98], [1.99, 3.95, 12.98], [0.0, 1.97, 12.98], [0.0, 0.01, 14.97], [1.99, 1.97, 14.97], [1.99, 2.09, 16.95], [1.99, 3.95, 16.95], [0.0, 1.97, 16.95], [0.0, 0.01, 18.94], [1.99, 1.97, 18.94], [2.01, 2.06, 20.92], [1.98, 3.97, 20.94], [-0.02, 1.98, 20.95], [3.98, 4.03, 22.83], [1.99, 1.99, 22.94], [1.99, 1.99, 24.95], [1.99, 4.01, 25.03], [0.0, 1.99, 25.05], [1.99, 4.01, 37.95], [0.0, 1.99, 37.94], [-0.0, 4.01, 35.81], [1.99, 1.99, 35.87], [1.99, 4.01, 33.76], [0.0, 1.99, 33.76], [0.0, 4.01, 31.68], [1.99, 1.99, 31.71], [1.99, 4.01, 29.47], [0.0, 1.99, 29.49], [3.98, 4.01, 26.31], [1.99, 1.99, 27.7]], "largest_force_eV_per_A": 0.078}, "notes_on_the_results": {"warnings": ["The Fermi level has reached r²SCAN's own conduction band, whose carriers hold it back, so the barriers are less sure. The edges are read just behind the relaxed atoms.", "The joined cell has rearranged, moving an atom of Sc in ScAl₃ by 1.3 Å, and another search could end elsewhere.", "The crystals have begun to react or mix, and the values include that. These atoms have lost at least half of their shortest bonds to their own crystal, and are bonded to the other: 1 Sc of ScAl₃ (from Al to O)."]}, "run_times": ["structure search with the learned potential PET-MAD and D3 (37 atoms): 98 s on 16 vCPUs (AMD EPYC).", "r²SCAN+rVV10 potentials and edges of a bulk crystal in our DFT code (5 atoms): 7 s on 16 vCPUs (Intel Xeon).", "HSE06 band edges of a bulk crystal in our DFT code (5 atoms): 14 s on 16 vCPUs (Intel Xeon).", "r²SCAN+rVV10 relaxation of a slab in our DFT code, 7 runs (12 to 37 atoms): 19 to 130 s each on 16 vCPUs (AMD EPYC).", "r²SCAN+rVV10 single point of a slab in our DFT code, 7 runs (12 to 37 atoms): 8 to 60 s each on 16 vCPUs (AMD EPYC, Intel Xeon)."]}